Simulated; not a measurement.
{"series": "Crystals of Mo and O", "what_changes": "the composition, and with it the structure", "about": "These values are gathered from the members' own records, and the series may have further members that aren't given here. A pair of members is compared in the methods that have both. The methods disagree on it if two put it in opposite orders, each by more than any stated margin, and it's otherwise too close to tell if one is within that margin. Signs are counted likewise. A percentage is null where the mean size is within the margin. Agreement between methods doesn't show that they're right.", "quantities": [{"quantity": "the static energy of formation from the elements, in eV an atom", "methods_and_checks": ["Plane-wave PAW DFT, with no Hubbard U or spin–orbit coupling. rev-vdW-DF2 made the structures, and the other functionals are single points on those. Each energy had a search for lower electronic states, and is extrapolated to no smearing. optB88-vdW is close kin to rev-vdW-DF2, so their agreement shows little, and RPBE has no dispersion, which leaves layered and molecular crystals strained or unbound. O is counted from the free molecule. This sort of solid hasn't been checked against measurements here."], "members": [{"member": "MoO2 in P2_1/c (14)", "rev-vdW-DF2": -2.091, "r²SCAN+rVV10": -2.161, "optB88-vdW": -2.187, "RPBE": -1.729}, {"member": "Mo4O11 in P2_1/c (14)", "rev-vdW-DF2": -2.084, "r²SCAN+rVV10": -2.122, "optB88-vdW": -2.178, "RPBE": -1.865}, {"member": "Mo8O23 in P2/c (13)", "rev-vdW-DF2": -2.064, "r²SCAN+rVV10": -2.11, "optB88-vdW": -2.157, "RPBE": -1.826}, {"member": "MoO3 in P2_1/c (14)", "rev-vdW-DF2": -2.042, "r²SCAN+rVV10": -2.093, "optB88-vdW": -2.139, "RPBE": -1.783}], "agreement": {"margin": 0.01, "all methods": {"on_each_member's_sign": {"agree": 4, "disagree": 0}, "on_each_pair's_order": {"agree": 3, "disagree": 3}}, "r²SCAN+rVV10 against rev-vdW-DF2": {"on_each_member's_sign": {"agree": 4, "disagree": 0}, "on_each_pair's_order": {"agree": 5, "disagree": 0, "too_close_to_tell": 1}, "mean_difference": -0.0512, "mean_absolute_difference_as_percent_of_the_mean_size": 2.5, "mean_absolute_difference_in_changes_between_members_as_percent_of_their_mean_size": 60.5}, "optB88-vdW against rev-vdW-DF2": {"on_each_member's_sign": {"agree": 4, "disagree": 0}, "on_each_pair's_order": {"agree": 5, "disagree": 0, "too_close_to_tell": 1}, "mean_difference": -0.095, "mean_absolute_difference_as_percent_of_the_mean_size": 4.6, "mean_absolute_difference_in_changes_between_members_as_percent_of_their_mean_size": 8.4}, "RPBE against rev-vdW-DF2": {"on_each_member's_sign": {"agree": 4, "disagree": 0}, "on_each_pair's_order": {"agree": 3, "disagree": 2, "too_close_to_tell": 1}, "mean_difference": 0.27, "mean_absolute_difference_as_percent_of_the_mean_size": 13.0, "mean_absolute_difference_in_changes_between_members_as_percent_of_their_mean_size": 269.5}}}]}